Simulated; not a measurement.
{"material": "I-42m NiSi₃P₄(100) on Ia-3 Sc₂O₃(100)", "family": "junctions of semiconductors and insulators", "design": {"substrate": "Sc2O3", "film": "NiSi3P4", "fit": 1}, "method": "One abrupt interface between two stoichiometric slabs in vacuum, at 0 K, with the film strained to the substrate. Indices are on the axes of each space group's standard setting. Each crystal was relaxed beforehand in r²SCAN+rVV10 in VASP. The learned potential PET-MAD ranked its faces and endings, and with D3 chose the arrangement, and but for magnetic metals and some other magnets set the film's thinning and inner displacements and each slab's far face, which DFT holds as they are. r²SCAN+rVV10 in our DFT code (PAW, 480 eV, dipole correction) relaxed up to 6 Å on each side of the interface, and the same atoms of each slab alone, for up to three pairs of endings. The values are those of the pair with the highest work of separation less the cost of its two cuts, which is the potential's less what the bare slabs gain in DFT. Band edges are those of the unstrained bulk crystals in HSE06, plus any spin–orbit shift from r²SCAN in VASP, lined up by the atoms' potentials in each slab's middle, and followed to the interface along any field there.", "check_against_measurements": {"summary": "The valence offsets were compared with published measurements on 103 pairs, whatever face was measured, and the conduction offsets on 40, many of them derived from measured gaps. They were 0.91 and 0.93 eV off (root mean square). Half of the valence offsets were within 0.38 eV, but 19 missed by over 1 eV, and the worst by 3.9 eV. Sorted afterwards, those with a face that is said to be made neutral by a partly filled plane, or with a warning of a field, did no better than predicting no change, and those with a gap of over 6 eV were about 1.2 eV off. The work and the dipole are unchecked. About a fifth of the library was added after this comparison: most of its magnets, ordered alloys and semimetals, every crystal of over 24 atoms, and those with Pr, Nd or a noble gas.", "properties": {"valence offset": {"bar": "missed, with a mean error in a change of 0.92 eV, against a bar of 0.35 and 1.76 for predicting no change", "least_change_taken_as_resolved": "0.95 eV"}, "conduction offset": {"bar": "missed, with a mean error in a change of 0.70 eV, against a bar of 0.35 and 1.42 for predicting no change", "least_change_taken_as_resolved": "0.95 eV"}}}, "warnings": ["Only those faces of Sc₂O₃ that have small cells were tried, so it may have one of lower energy.", "Nothing tests how far the two crystals would react in time, or whether this interface could be grown. Other faces, endings or oxygen contents can give very different values."], "caution": "Some of these results are doubtful; see the notes after them.", "substrate": {"formula": "Sc2O3", "space_group": "Ia-3", "lattice_lengths_A": [9.841, 9.841, 9.841], "face": "(100)", "cells_in_the_ending": 1, "outer_planes_before_relaxing": "O₂, Sc₂ at 1.2 Å, Sc₂ at 1.5 Å, O₆ at 2.3 Å (the cut goes through a plane of O₈, and leaves it partly filled, with O₂)", "on_the_relaxed_bare_face": "each element's outermost atom lies at a depth of 0.0 Å for O and 1.1 Å for Sc", "hse06_gap_eV": 5.69, "r2scan_rvv10_gap_without_spin_orbit_coupling_eV": 4.42, "spin_orbit_coupling_included": false, "bare_ionisation_energy_eV": 7.9, "bare_electron_affinity_eV": 2.22}, "film": {"formula": "NiSi3P4", "space_group": "I-42m", "lattice_lengths_A": [5.155, 5.155, 10.338], "face": "(100)", "cells_in_the_ending": 1, "outer_planes_before_relaxing": "P₂, NiSi₃ at 1.3 Å, P₄ at 2.6 Å (the cut goes through a plane of P₄, and leaves it partly filled, with P₂)", "on_the_relaxed_bare_face": "each element's outermost atom lies at a depth of 0.0 Å for P, 0.9 Å for Si and 1.5 Å for Ni", "note": "The lattice lengths are the unstrained crystal's, and the bare levels the strained film's.", "hse06_gap_eV": 0.91, "r2scan_rvv10_gap_without_spin_orbit_coupling_eV": 0.42, "spin_orbit_coupling_included": false, "bare_ionisation_energy_eV": 5.6, "bare_electron_affinity_eV": 4.69}, "fit": "2 cells of NiSi₃P₄(100) on 1 of Sc₂O₃(100), with [001] along [001], in 96.9 Å² and 304 atoms; the film is strained by −4.5% and −4.8% in the plane and +5.3% along its normal", "values": {"valence_offset_eV": 3.69, "conduction_offset_eV": -1.08, "work_of_separation_J_per_m2": 1.55, "shortest_distance_across_A": 1.64, "interface_dipole_eV": 1.39, "alignment": "straddling (type I), with the lower conduction edge in NiSi₃P₄ and the higher valence edge in NiSi₃P₄"}, "standard_errors": {}, "definitions": {"valence_offset_eV": "The film's valence edge less the substrate's.", "conduction_offset_eV": "The film's conduction edge less the substrate's.", "work_of_separation_J_per_m2": "The energy to part the interface into two relaxed slabs, with the film still strained.", "shortest_distance_across_A": "The shortest distance between an atom of the substrate and one of the film.", "interface_dipole_eV": "How far joining raises the film's levels against the substrate's, from where a common vacuum level puts them."}, "search": ["the learned potential PET-MAD, with D3's dispersion, relaxed 120 placings of 4 pairs of endings, and has a work of separation of 1.61 J/m² for this one", "Sc₂O₃ ends, before relaxing and in one cell of its face, in O₂, Sc₂ at 1.2 Å, Sc₂ at 1.5 Å, O₆ at 2.3 Å (the cut goes through a plane of O₈, and leaves it partly filled, with O₂)", "NiSi₃P₄ ends, before relaxing and in one cell of its face, in P₂, NiSi₃ at 1.3 Å, P₄ at 2.6 Å (the cut goes through a plane of P₄, and leaves it partly filled, with P₂)"], "other_endings": ["in the same DFT with NiSi₃P₄ ending in another arrangement of the same planes, which ranks 0.14 J/m² behind: valence offset +2.97 eV, conduction offset −1.80 eV, dipole +0.55 eV and work of separation 1.36 J/m², with a bare ionisation energy of 5.48 eV for NiSi₃P₄ and Si–O nearest across (its joined cell's furthest atom, of Ni, moved 0.81 Å; less sure, for next to no gap in the joined cell and states deep in a bare slab's gap)", "in the same DFT with Sc₂O₃ ending in O, Sc₂ at 1.2 Å, Sc₂ at 1.5 Å, O₇ at 2.3 Å (the cut goes through a plane of O₈, and leaves it partly filled, with O), which ranks 0.22 J/m² behind: valence offset +3.03 eV, conduction offset −1.75 eV, dipole +2.41 eV and work of separation 1.44 J/m², with a bare ionisation energy of 6.22 eV for Sc₂O₃ and P–O nearest across (its joined cell's furthest atom, of P, moved 1.07 Å; less sure, for next to no gap in the joined cell and states deep in a bare slab's gap)"], "bonding": "shortest distance across 1.64 Å (Si–O, the film's atom first); contacts within 1.17 times their covalent radii and 0.7 Å of both atoms' shortest: Si–O 2.1 per nm² at 1.64–1.65 Å, P–Sc 3.1 per nm² at 2.58–2.93 Å, Ni–Sc 1.0 per nm² at 2.94 Å", "structure": {"cell_A": [[9.841, 0.0, 0.0], [0.0, 9.841, 0.0], [0.0, 0.0, 60.48]], "symbols": "O O Sc Sc Sc Sc O O O O O O O O O O Sc Sc Sc Sc Sc Sc Sc Sc O O O O O O O O O O O O Sc Sc Sc Sc Sc Sc Sc Sc O O O O O O O O O O O O Sc Sc Sc Sc Sc Sc Sc Sc O O O O O O O O O O O O Sc Sc Sc Sc Sc Sc Sc Sc O O O O O O O O O O O O Sc Sc Sc Sc Sc Sc Sc Sc O O O O O O O O O O O O Sc Sc Sc Sc Sc Sc Sc Sc O O O O O O O O O O O O Sc Sc Sc Sc Sc Sc Sc Sc O O O O O O O O O O Sc Sc Sc Sc O O P P Ni Si Si Si P P P P Ni Si Si Si P P P P Ni Si Si Si P P P P Ni Si Si Si P P P P Ni Si Si Si P P P P Ni Si Si Si P P P P Ni Si Si Si P P P P Ni Si Si Si P P P P Ni Si Si Si P P P P Ni Si Si Si P P P P Ni Si Si Si P P P P Ni Si Si Si P P P P Ni Si Si Si P P P P Ni Si Si Si P P P P Ni Si Si Si P P P P Ni Si Si Si P P P P Ni Si Si Si P P P P Ni Si Si Si P P", "substrate_atoms": 160, "positions_from_the_learned_potential_A": [[8.49, 6.12, 7.07], [6.27, 3.73, 7.07], [5.44, 2.52, 8.23], [9.33, 7.32, 8.23], [2.46, 0.0, 8.64], [7.38, 4.93, 8.19], [1.29, 8.14, 8.92], [8.74, 3.51, 9.23], [6.02, 6.34, 9.22], [3.63, 1.71, 8.92], [8.37, 8.75, 9.22], [6.4, 1.09, 9.22], [6.05, 3.67, 9.74], [1.22, 0.99, 9.73], [8.71, 6.17, 9.74], [3.7, 8.85, 9.73], [7.26, 7.45, 10.39], [7.51, 2.39, 10.39], [2.5, 2.33, 10.59], [2.43, 7.51, 10.59], [5.04, 0.36, 10.5], [9.57, 4.61, 10.61], [9.73, 9.48, 10.5], [5.19, 5.23, 10.61], [8.82, 1.15, 11.48], [3.82, 3.74, 11.42], [5.95, 8.69, 11.48], [1.11, 6.1, 11.42], [3.43, 1.07, 11.8], [1.5, 8.77, 11.8], [6.5, 6.04, 11.88], [8.26, 3.8, 11.88], [3.78, 6.43, 11.73], [6.12, 1.5, 11.93], [8.65, 8.34, 11.93], [1.14, 3.41, 11.73], [2.46, 4.92, 12.54], [7.38, 9.84, 12.63], [9.48, 2.45, 12.96], [0.32, 7.38, 12.96], [5.28, 7.4, 12.96], [4.6, 2.46, 12.96], [7.38, 4.92, 13.36], [2.46, 0.0, 13.33], [6.09, 3.4, 14.02], [3.75, 8.32, 14.02], [1.17, 1.52, 14.02], [8.67, 6.44, 14.02], [6.44, 8.78, 14.12], [8.32, 1.07, 14.12], [3.4, 3.85, 14.12], [1.52, 5.99, 14.12], [1.07, 8.67, 14.48], [5.99, 6.09, 14.48], [3.85, 1.17, 14.48], [8.78, 3.75, 14.48], [2.46, 2.46, 15.41], [2.46, 7.38, 15.41], [7.38, 7.38, 15.41], [7.38, 2.46, 15.41], [0.0, 5.27, 15.41], [4.92, 9.49, 15.41], [4.92, 4.57, 15.41], [0.0, 0.35, 15.41], [3.85, 6.09, 16.35], [8.78, 8.67, 16.35], [1.07, 3.75, 16.35], [5.99, 1.17, 16.35], [8.32, 5.99, 16.7], [6.44, 3.85, 16.7], [1.52, 1.07, 16.7], [3.4, 8.78, 16.7], [8.67, 1.52, 16.81], [1.17, 6.44, 16.81], [3.75, 3.4, 16.81], [6.09, 8.32, 16.81], [7.38, 0.0, 17.52], [2.46, 4.92, 17.52], [4.57, 7.38, 17.88], [5.27, 2.46, 17.88], [0.35, 2.46, 17.88], [9.49, 7.38, 17.88], [2.46, 0.0, 18.23], [7.38, 4.92, 18.23], [1.17, 8.32, 18.94], [8.67, 3.4, 18.94], [6.09, 6.44, 18.94], [3.75, 1.52, 18.94], [1.52, 3.85, 19.05], [3.4, 5.99, 19.05], [8.32, 8.78, 19.05], [6.44, 1.07, 19.05], [5.99, 3.75, 19.4], [1.07, 1.17, 19.4], [8.78, 6.09, 19.4], [3.85, 8.67, 19.4], [7.38, 7.38, 20.34], [7.38, 2.46, 20.34], [2.46, 2.46, 20.34], [2.46, 7.38, 20.34], [4.92, 0.35, 20.34], [0.0, 4.57, 20.34], [0.0, 9.49, 20.34], [4.92, 5.27, 20.34], [8.78, 1.17, 21.27], [3.85, 3.75, 21.27], [5.99, 8.67, 21.27], [1.07, 6.09, 21.27], [3.4, 1.07, 21.63], [1.52, 8.78, 21.63], [6.44, 5.99, 21.63], [8.32, 3.85, 21.63], [3.75, 6.44, 21.73], [6.09, 1.52, 21.73], [8.67, 8.32, 21.73], [1.17, 3.4, 21.73], [2.47, 4.92, 22.38], [7.38, 9.83, 22.39], [9.53, 2.45, 22.76], [0.37, 7.4, 22.78], [5.23, 7.39, 22.78], [4.56, 2.45, 22.79], [7.36, 4.91, 23.18], [2.47, 9.83, 23.13], [6.04, 3.43, 24.03], [3.73, 8.32, 23.88], [1.2, 1.5, 23.84], [8.7, 6.39, 24.0], [6.4, 8.79, 23.92], [8.35, 1.04, 23.88], [3.35, 3.83, 23.92], [1.59, 6.02, 23.89], [1.07, 8.66, 24.28], [5.97, 6.09, 24.33], [3.88, 1.16, 24.3], [8.76, 3.73, 24.32], [2.55, 2.38, 25.34], [2.39, 7.45, 25.36], [7.33, 7.52, 25.1], [7.4, 2.28, 25.08], [0.23, 5.22, 25.1], [4.85, 9.49, 25.29], [4.67, 4.61, 25.2], [0.07, 0.32, 25.22], [3.81, 6.13, 26.27], [8.63, 8.77, 25.96], [1.07, 3.7, 26.18], [6.13, 1.05, 26.06], [1.47, 1.08, 26.54], [3.46, 8.72, 26.61], [8.68, 1.58, 26.52], [1.12, 6.31, 26.52], [3.71, 3.53, 26.58], [6.1, 8.2, 26.61], [7.41, 9.82, 27.09], [2.38, 4.94, 27.39], [4.51, 7.45, 27.64], [0.39, 2.38, 27.49], [1.24, 3.86, 28.91], [3.15, 6.18, 28.91], [9.24, 9.08, 53.39], [7.53, 2.68, 53.41], [6.04, 7.91, 51.88], [0.92, 3.15, 51.99], [2.72, 1.41, 52.41], [8.3, 0.99, 52.15], [4.23, 2.34, 50.88], [6.79, 9.62, 50.91], [9.48, 2.04, 50.53], [1.81, 9.77, 50.84], [0.77, 0.85, 49.19], [5.51, 1.06, 49.55], [8.03, 8.32, 49.5], [3.08, 8.58, 49.45], [9.23, 9.59, 48.07], [1.88, 2.26, 48.1], [4.45, 9.62, 48.05], [6.69, 2.29, 48.09], [5.58, 8.41, 46.72], [0.65, 8.41, 46.73], [3.14, 1.02, 46.74], [8.01, 1.03, 46.73], [4.4, 2.31, 45.4], [6.75, 9.59, 45.4], [9.34, 2.19, 45.35], [1.81, 9.7, 45.35], [0.66, 1.02, 44.0], [5.57, 1.02, 44.02], [8.06, 3.48, 44.02], [3.09, 8.42, 44.02], [9.32, 9.69, 42.68], [1.83, 2.21, 42.69], [4.42, 9.57, 42.63], [6.73, 2.32, 42.64], [5.58, 8.41, 41.29], [0.65, 3.48, 41.3], [3.14, 1.02, 41.31], [8.01, 1.03, 41.3], [4.4, 2.31, 39.97], [6.75, 9.59, 39.97], [9.34, 2.19, 39.92], [1.81, 9.7, 39.92], [0.66, 1.02, 38.57], [5.57, 1.02, 38.59], [8.06, 8.4, 38.59], [3.09, 8.42, 38.59], [9.32, 9.69, 37.26], [1.83, 2.21, 37.26], [4.42, 9.57, 37.2], [6.73, 2.32, 37.21], [5.58, 8.41, 35.86], [0.65, 8.41, 35.87], [3.14, 1.02, 35.88], [8.01, 1.03, 35.88], [4.36, 2.3, 34.52], [6.69, 9.65, 34.57], [9.27, 2.3, 34.52], [1.86, 9.68, 34.5], [0.86, 1.31, 33.33], [5.39, 0.94, 33.12], [8.14, 8.54, 33.32], [3.07, 8.32, 33.14], [9.49, 0.03, 32.13], [1.79, 2.15, 31.58], [4.3, 9.44, 31.61], [6.65, 2.27, 31.89], [5.45, 7.85, 30.47], [0.88, 8.8, 30.58], [2.75, 0.6, 30.1], [7.97, 0.88, 30.73], [7.12, 9.05, 29.56], [8.36, 2.64, 29.44], [9.24, 4.16, 53.39], [7.53, 7.6, 53.41], [6.04, 2.99, 51.88], [0.92, 8.07, 51.99], [2.72, 6.33, 52.41], [8.3, 5.91, 52.15], [4.23, 7.26, 50.88], [6.79, 4.69, 50.91], [9.48, 6.96, 50.53], [1.81, 4.85, 50.84], [0.77, 5.77, 49.19], [5.51, 5.98, 49.55], [8.03, 3.4, 49.5], [3.08, 3.66, 49.45], [9.23, 4.67, 48.07], [1.88, 7.18, 48.1], [4.45, 4.7, 48.05], [6.69, 7.21, 48.09], [5.58, 3.48, 46.72], [0.65, 3.48, 46.73], [3.14, 5.94, 46.74], [8.01, 5.95, 46.73], [4.4, 7.23, 45.4], [6.75, 4.67, 45.4], [9.34, 7.11, 45.35], [1.81, 4.78, 45.35], [0.66, 5.95, 44.0], [5.57, 5.95, 44.02], [8.06, 8.4, 44.02], [3.09, 3.49, 44.02], [9.32, 4.77, 42.68], [1.83, 7.13, 42.69], [4.42, 4.65, 42.63], [6.73, 7.24, 42.64], [5.58, 3.48, 41.29], [0.65, 8.41, 41.3], [3.14, 5.94, 41.31], [8.01, 5.95, 41.3], [4.4, 7.23, 39.97], [6.75, 4.67, 39.97], [9.34, 7.11, 39.92], [1.81, 4.78, 39.92], [0.66, 5.95, 38.57], [5.57, 5.95, 38.59], [8.06, 3.48, 38.59], [3.09, 3.49, 38.59], [9.32, 4.77, 37.26], [1.83, 7.13, 37.26], [4.42, 4.65, 37.2], [6.73, 7.24, 37.21], [5.58, 3.48, 35.86], [0.65, 3.48, 35.87], [3.14, 5.94, 35.88], [8.01, 5.95, 35.88], [4.4, 7.2, 34.55], [6.75, 4.65, 34.56], [9.37, 7.1, 34.51], [1.86, 4.73, 34.46], [0.71, 5.96, 33.18], [5.56, 5.89, 33.18], [8.06, 3.58, 33.09], [3.03, 3.37, 33.03], [9.4, 4.88, 31.76], [1.84, 7.1, 31.74], [4.44, 4.68, 31.65], [6.85, 7.29, 32.06], [6.19, 3.92, 30.55], [0.45, 3.44, 30.27], [3.66, 6.53, 30.42], [8.04, 6.22, 30.52], [6.21, 5.79, 29.33], [9.05, 7.82, 29.26]], "relaxed_positions_A": [[8.49, 6.12, 7.07], [6.27, 3.73, 7.07], [5.44, 2.52, 8.23], [9.33, 7.32, 8.23], [2.46, 0.0, 8.64], [7.38, 4.93, 8.19], [1.29, 8.14, 8.92], [8.74, 3.51, 9.23], [6.02, 6.34, 9.22], [3.63, 1.71, 8.92], [8.37, 8.75, 9.22], [6.4, 1.09, 9.22], [6.05, 3.67, 9.74], [1.22, 0.99, 9.73], [8.71, 6.17, 9.74], [3.7, 8.85, 9.73], [7.26, 7.45, 10.39], [7.51, 2.39, 10.39], [2.5, 2.33, 10.59], [2.43, 7.51, 10.59], [5.04, 0.36, 10.5], [9.57, 4.61, 10.61], [9.73, 9.48, 10.5], [5.19, 5.23, 10.61], [8.82, 1.15, 11.48], [3.82, 3.74, 11.42], [5.95, 8.69, 11.48], [1.11, 6.1, 11.42], [3.43, 1.07, 11.8], [1.5, 8.77, 11.8], [6.5, 6.04, 11.88], [8.26, 3.8, 11.88], [3.78, 6.43, 11.73], [6.12, 1.5, 11.93], [8.65, 8.34, 11.93], [1.14, 3.41, 11.73], [2.46, 4.92, 12.54], [7.38, 9.84, 12.63], [9.48, 2.45, 12.96], [0.32, 7.38, 12.96], [5.28, 7.4, 12.96], [4.6, 2.46, 12.96], [7.38, 4.92, 13.36], [2.46, 0.0, 13.33], [6.09, 3.4, 14.02], [3.75, 8.32, 14.02], [1.17, 1.52, 14.02], [8.67, 6.44, 14.02], [6.44, 8.78, 14.12], [8.32, 1.07, 14.12], [3.4, 3.85, 14.12], [1.52, 5.99, 14.12], [1.07, 8.67, 14.48], [5.99, 6.09, 14.48], [3.85, 1.17, 14.48], [8.78, 3.75, 14.48], [2.46, 2.46, 15.41], [2.46, 7.38, 15.41], [7.38, 7.38, 15.41], [7.38, 2.46, 15.41], [0.0, 5.27, 15.41], [4.92, 9.49, 15.41], [4.92, 4.57, 15.41], [0.0, 0.35, 15.41], [3.85, 6.09, 16.35], [8.78, 8.67, 16.35], [1.07, 3.75, 16.35], [5.99, 1.17, 16.35], [8.32, 5.99, 16.7], [6.44, 3.85, 16.7], [1.52, 1.07, 16.7], [3.4, 8.78, 16.7], [8.67, 1.52, 16.81], [1.17, 6.44, 16.81], [3.75, 3.4, 16.81], [6.09, 8.32, 16.81], [7.38, 0.0, 17.52], [2.46, 4.92, 17.52], [4.57, 7.38, 17.88], [5.27, 2.46, 17.88], [0.35, 2.46, 17.88], [9.49, 7.38, 17.88], [2.46, 0.0, 18.23], [7.38, 4.92, 18.23], [1.17, 8.32, 18.94], [8.67, 3.4, 18.94], [6.09, 6.44, 18.94], [3.75, 1.52, 18.94], [1.52, 3.85, 19.05], [3.4, 5.99, 19.05], [8.32, 8.78, 19.05], [6.44, 1.07, 19.05], [5.99, 3.75, 19.4], [1.07, 1.17, 19.4], [8.78, 6.09, 19.4], [3.85, 8.67, 19.4], [7.38, 7.38, 20.34], [7.38, 2.46, 20.34], [2.46, 2.46, 20.34], [2.46, 7.38, 20.34], [4.92, 0.35, 20.34], [0.0, 4.57, 20.34], [0.0, 9.49, 20.34], [4.92, 5.27, 20.34], [8.78, 1.17, 21.27], [3.85, 3.75, 21.27], [5.99, 8.67, 21.27], [1.07, 6.09, 21.27], [3.4, 1.07, 21.63], [1.52, 8.78, 21.63], [6.44, 5.99, 21.63], [8.32, 3.85, 21.63], [3.75, 6.44, 21.73], [6.09, 1.52, 21.73], [8.67, 8.32, 21.73], [1.17, 3.4, 21.73], [2.46, 4.92, 22.4], [7.37, 9.83, 22.4], [9.52, 2.46, 22.79], [0.36, 7.4, 22.8], [5.23, 7.38, 22.8], [4.56, 2.45, 22.81], [7.37, 4.92, 23.2], [2.47, 9.83, 23.15], [6.04, 3.44, 24.02], [3.73, 8.32, 23.88], [1.19, 1.51, 23.84], [8.69, 6.41, 24.0], [6.41, 8.78, 23.92], [8.33, 1.05, 23.88], [3.34, 3.84, 23.92], [1.58, 6.01, 23.9], [1.07, 8.66, 24.29], [5.97, 6.09, 24.33], [3.87, 1.16, 24.29], [8.75, 3.74, 24.32], [2.54, 2.39, 25.36], [2.4, 7.45, 25.39], [7.32, 7.52, 25.15], [7.39, 2.29, 25.1], [0.22, 5.24, 25.14], [4.85, 9.49, 25.31], [4.67, 4.62, 25.21], [0.06, 0.34, 25.23], [3.81, 6.14, 26.27], [8.61, 8.79, 25.96], [1.08, 3.7, 26.16], [6.12, 1.07, 26.04], [1.46, 1.09, 26.54], [3.46, 8.72, 26.6], [8.69, 1.6, 26.52], [1.14, 6.31, 26.53], [3.71, 3.53, 26.58], [6.08, 8.23, 26.62], [7.4, 9.85, 27.11], [2.4, 4.95, 27.43], [4.51, 7.46, 27.69], [0.39, 2.4, 27.5], [1.21, 3.88, 28.87], [3.22, 6.16, 28.94], [9.31, 9.08, 53.39], [7.6, 2.68, 53.41], [6.11, 7.91, 51.88], [0.99, 3.15, 52.0], [2.78, 1.41, 52.41], [8.36, 0.99, 52.15], [4.29, 2.34, 50.89], [6.85, 9.62, 50.91], [9.55, 2.04, 50.53], [1.88, 9.77, 50.85], [0.83, 0.84, 49.2], [5.58, 1.06, 49.56], [8.09, 8.32, 49.5], [3.15, 8.58, 49.45], [9.3, 9.59, 48.07], [1.95, 2.26, 48.1], [4.52, 9.62, 48.05], [6.76, 2.29, 48.09], [5.64, 8.41, 46.72], [0.72, 8.41, 46.74], [3.21, 1.02, 46.74], [8.07, 1.03, 46.74], [4.46, 2.31, 45.4], [6.82, 9.59, 45.4], [9.4, 2.19, 45.35], [1.88, 9.7, 45.35], [0.72, 1.02, 44.01], [5.64, 1.02, 44.02], [8.13, 3.48, 44.02], [3.15, 8.41, 44.02], [9.38, 9.69, 42.69], [1.9, 2.21, 42.69], [4.48, 9.57, 42.64], [6.8, 2.32, 42.64], [5.64, 8.41, 41.29], [0.72, 3.48, 41.31], [3.21, 1.02, 41.31], [8.07, 1.03, 41.31], [4.46, 2.31, 39.97], [6.82, 9.59, 39.97], [9.4, 2.19, 39.92], [1.88, 9.7, 39.92], [0.72, 1.02, 38.58], [5.64, 1.02, 38.59], [8.13, 8.4, 38.59], [3.15, 8.41, 38.59], [9.38, 9.69, 37.26], [1.9, 2.21, 37.26], [4.48, 9.57, 37.21], [6.8, 2.32, 37.21], [5.64, 8.41, 35.86], [0.72, 8.41, 35.88], [3.21, 1.02, 35.88], [8.07, 1.03, 35.88], [4.42, 2.31, 34.54], [6.75, 9.66, 34.57], [9.38, 2.25, 34.5], [1.93, 9.69, 34.47], [1.03, 1.39, 33.23], [5.44, 0.94, 33.1], [8.2, 8.55, 33.34], [3.17, 8.32, 33.15], [9.59, 0.04, 32.12], [1.88, 2.12, 31.35], [4.38, 9.42, 31.56], [6.7, 2.29, 31.89], [5.54, 7.83, 30.41], [0.99, 8.74, 30.61], [2.83, 0.5, 29.98], [8.05, 0.93, 30.73], [7.27, 9.05, 29.57], [8.29, 2.74, 29.44], [9.31, 4.16, 53.39], [7.6, 7.6, 53.41], [6.11, 2.99, 51.88], [0.99, 8.07, 52.0], [2.78, 6.33, 52.41], [8.36, 5.91, 52.15], [4.29, 7.26, 50.89], [6.85, 4.69, 50.91], [9.55, 6.96, 50.53], [1.88, 4.85, 50.85], [0.83, 5.77, 49.2], [5.58, 5.98, 49.56], [8.09, 3.4, 49.5], [3.15, 3.66, 49.45], [9.3, 4.67, 48.07], [1.95, 7.18, 48.1], [4.52, 4.7, 48.05], [6.76, 7.21, 48.09], [5.64, 3.48, 46.72], [0.72, 3.48, 46.74], [3.21, 5.94, 46.74], [8.07, 5.95, 46.74], [4.46, 7.23, 45.4], [6.82, 4.67, 45.4], [9.4, 7.11, 45.35], [1.88, 4.78, 45.35], [0.72, 5.95, 44.01], [5.64, 5.94, 44.02], [8.13, 8.4, 44.02], [3.15, 3.49, 44.02], [9.38, 4.77, 42.69], [1.9, 7.13, 42.69], [4.48, 4.65, 42.64], [6.8, 7.24, 42.64], [5.64, 3.48, 41.29], [0.72, 8.41, 41.31], [3.21, 5.94, 41.31], [8.07, 5.95, 41.31], [4.46, 7.23, 39.97], [6.82, 4.67, 39.97], [9.4, 7.11, 39.92], [1.88, 4.78, 39.92], [0.72, 5.95, 38.58], [5.64, 5.94, 38.59], [8.13, 3.48, 38.59], [3.15, 3.49, 38.59], [9.38, 4.77, 37.26], [1.9, 7.13, 37.26], [4.48, 4.65, 37.21], [6.8, 7.24, 37.21], [5.64, 3.48, 35.86], [0.72, 3.48, 35.88], [3.21, 5.94, 35.88], [8.07, 5.95, 35.88], [4.49, 7.19, 34.55], [6.82, 4.65, 34.57], [9.44, 7.11, 34.51], [1.91, 4.73, 34.48], [0.76, 5.95, 33.18], [5.62, 5.85, 33.16], [8.13, 3.55, 33.14], [2.7, 3.01, 33.27], [9.47, 4.83, 31.82], [1.95, 7.06, 31.78], [4.52, 4.59, 31.65], [6.89, 7.29, 32.08], [6.32, 3.94, 30.51], [0.44, 3.44, 30.26], [3.78, 6.45, 30.47], [8.1, 6.18, 30.6], [6.31, 5.81, 29.3], [9.15, 7.77, 29.31]], "largest_force_eV_per_A": 0.041}, "notes_on_the_results": {"known_limit": "Our DFT code often warns that a k-mesh, which is shifted off Γ, lacks the crystal's symmetry. For 107 bulk crystals with that warning, the HSE06 gaps were within 0.1 eV of VASP's. Its effect on the slabs is untested. ", "warnings": ["Sc₂O₃'s bare levels, and so the dipole, are those of its partly filled plane, and may be far from a real surface's. So may the line-up, where the crystals hardly bond.", "In the slab of NiSi₃P₄, the elements' potentials have shifted from the bulk's by amounts that differ by 0.26 eV, and their mean places its edges.", "Alone, the slab of NiSi₃P₄ has states deep in its gap, as a face that isn't fully reconstructed does. Its bare levels, the dipole and the work may therefore be far from a real surface's, and so may the line-up where the crystals hardly bond.", "The joined cell has next to no gap in r²SCAN, so the offsets depend on how the states there are filled.", "The joined cell has rearranged, moving an atom of P in NiSi₃P₄ by 1.3 Å, and another search could end elsewhere."]}, "run_times": ["structure search with the learned potential PET-MAD and D3 (304 atoms): 1,956 s on 16 vCPUs (AMD EPYC).", "r²SCAN+rVV10 potentials and edges of a bulk crystal in our DFT code, 2 runs (8 to 40 atoms): 7 to 10 s each on 16 vCPUs (Intel Xeon).", "HSE06 band edges of a bulk crystal in our DFT code (40 atoms): 41 s on 60 vCPUs (AMD EPYC).", "HSE06 band edges of a bulk crystal in our DFT code (8 atoms): 8 s on 16 vCPUs (AMD EPYC).", "r²SCAN+rVV10 relaxation of a slab in our DFT code, 7 runs (144 to 304 atoms): 117 to 2,373 s each on 16 vCPUs (AMD EPYC).", "r²SCAN+rVV10 single point of a slab in our DFT code, 7 runs (144 to 304 atoms): 43 to 333 s each on 16 vCPUs (AMD EPYC)."]}